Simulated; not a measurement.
{"subject": "Diffusion of Mg along the coincidence interface of Cu(111) with Ti-terminated TiN(111)", "series": ["Solutes and the host's own atoms diffusing along the coincidence interface of Cu(111) with Ti-terminated TiN(111), in which the moving element changes", "Diffusion of Mg along interfaces of Cu (fcc), in which the liner or cap changes"], "method": "Plane-wave PAW r²SCAN, at a cutoff of 510 eV, with no spin–orbit coupling, zero-point energy, tunnelling or entropy. The periodic cell has 147 sites and one defect, 8.8 Å from its images. Its size is fixed, as are the atoms at its second interface, 14.7 Å away through the Cu and 9.6 Å on the other side. The perfect crystal's cell has 108 sites, and meshes that are about as dense. A learned potential proposed the defect's forms and the hops between them, some of several atoms at once, from 4.5 Å into the Cu, where heights are negative, to 1.0 Å beyond the interface. The guest wasn't tried on the sites of the TiN or inside that, where it may lie lower. An optimiser of ours then relaxed on r²SCAN's forces the forms that might be lowest, and the forms and saddles of the lowest routes, aiming at 0.03 eV/Å, on 6 k-points and with a Gaussian smearing of 0.25 eV. Those runs had no spin. Hops in which atoms pass from site to site in a ring round the cell were left out. Each relaxed hop was traced from end to end, in steps that move no atom by more than about 1 Å, so a short one may have no points but its ends and its top. No frequencies were calculated. Each energy is a single point on 35 k-points, with a search for lower electronic states, extrapolated from a smearing of 0.15 eV. There the program solves a few k-points and interpolates to the rest, and the search's trials take a coarser mesh. The other methods are such single points on r²SCAN's deciding structures, on 35 k-points, scaled to their own volume of Cu: PBEsol (480 eV, lengths × 0.9964) and RPBE (480 eV, lengths × 1.0269). Lengths, charges and moments are r²SCAN's. A route is a chain of hops that carries Mg on without end, at least partly along the named direction, and its migration barrier is its highest point over that defect's lowest form. A guest and its vacancy or extra atom travel together, within about half the cell's width, so routes on which they part are left out. Each activation energy counts from the lowest state in its own cell, so where the interface binds the mover it can have a higher one than the crystal and still carry more. An activation energy adds the cost of forming that defect from the lowest state of Mg in the same cell, with the host's atoms taken from or given to the perfect crystal.", "known_errors": "In random cases without a gap, a second search, twice as hard and on another potential, changed the easiest direction's value by 0.03 eV on average (2% of the mean value), and by over 0.1 eV in 4 of 32, and the other direction's by 0.02 eV on average (1% of the mean value), and by over 0.1 eV in 3 of 32. In tests, mostly of metals' grain boundaries, a new search in a cell of about twice the area changed the easiest direction's value by 0.15 eV on average (8% of the mean value), and by over 0.1 eV in 7 of 12, and the other direction's by 0.13 eV on average (6% of the mean value), and by over 0.1 eV in 3 of 11. One ordered boundary or interface at 0 K isn't a real one, which is more disordered and has many routes.", "lab_check": "This sort missed its lab check, of activation energies along wires' interfaces. Differences between liners or caps were off by 0.39 eV, or 128% of their measured size. Real liners and caps are often amorphous, and ours are crystals.", "clean_interface": {"method": "r²SCAN", "surface_cells_of_wire_and_partner": [4, 3], "angle_between_their_shortest_lattice_vectors_deg": 30.0, "wire_strain_percent": 0, "partner_principal_strains_percent": [-2.4, -2.4], "wire_thickness_A": 14.7, "partner_thickness_A": 9.6, "wire_atoms_in_a_full_layer": 12, "wire_atoms_added_at_the_interface": 0, "wires_outer_layers": [{"atoms": 12, "spacing_from_the_partners_first_layer_A": 2.27}], "pairs_across_the_interface": {"Cu-N": {"shortest_A": 3.52}, "Cu-Ti": {"shortest_A": 2.5, "within_3.5_A": {"pairs_per_nm2": 54.2, "mean_A": 2.87}}}, "work_of_separation_J_m2": 3.65, "work_of_parting_one_layer_within_the_wire_J_m2": 3.0, "found_by": "learned potentials' searches over translations and the number of the wire's atoms, with the lowest forms relaxed in r²SCAN. The orientation and termination were chosen, and the interface was kept sharp."}, "in_the_perfect_crystal": [{"defect": "Mg on a site", "searched": {"PET-MAD": {"starts": 5, "forms": 1}, "r²SCAN": {"forms": 1}}, "forms": [{"form": "A", "Mg": {"neighbours_A": {"Cu": [2.58, 2.58, 2.58, 2.58, 2.58, 2.58, 2.58, 2.58, 2.58, 2.58, 2.58, 2.58]}, "next_atom_beyond_those_A": 3.57, "Voronoi_volume_A3": 12.2, "from_the_nearest_Cu_site_A": 0.0, "Bader_charge_e": 1.59}, "over_the_lowest_form_eV": {"r²SCAN": 0.0}}], "lowest_form_over_the_lowest_state_of_Mg_here_eV": {"r²SCAN": 0.0, "PBEsol": 0.0, "RPBE": 0.0}}, {"defect": "Mg in place of Cu, with one Cu vacancy", "searched": {"PET-MAD": {"starts": 20, "forms": 6, "paths": 9}, "r²SCAN": {"forms": 2, "paths": 2, "further_tops_looked_at": 1}}, "forms": [{"form": "A", "Mg": {"neighbours_A": {"Cu": [2.53, 2.53, 2.53, 2.53, 2.57, 2.57, 2.66, 2.66, 2.66, 2.66, 2.74]}, "next_atom_beyond_those_A": 3.36, "Voronoi_volume_A3": 13.7, "from_the_nearest_Cu_site_A": 0.22, "Bader_charge_e": 1.58}, "emptiest_Cu_site_before_it_was_emptied": {"neighbours_A": {"Cu": [2.53, 2.53, 2.53, 2.53, 2.53, 2.53, 2.53, 2.53, 2.53, 2.53, 2.53, 2.53]}, "next_atom_beyond_those_A": 3.58, "Voronoi_volume_A3": 11.4}, "nearest_atom_to_that_site_now_A": 2.31, "Mg_to_that_A": 2.31, "over_the_lowest_form_eV": {"r²SCAN": 0.0}}, {"form": "B", "Mg": {"neighbours_A": {"Cu": [2.57, 2.58, 2.58, 2.58, 2.58, 2.58, 2.58, 2.59, 2.59, 2.59, 2.59, 2.59]}, "next_atom_beyond_those_A": 3.55, "Voronoi_volume_A3": 12.2, "from_the_nearest_Cu_site_A": 0.02, "Bader_charge_e": 1.59}, "emptiest_Cu_site_before_it_was_emptied": {"neighbours_A": {"Cu": [2.53, 2.53, 2.53, 2.53, 2.53, 2.53, 2.53, 2.53, 2.53, 2.53, 2.53, 2.53]}, "next_atom_beyond_those_A": 3.58, "Voronoi_volume_A3": 11.4}, "nearest_atom_to_that_site_now_A": 2.46, "Mg_to_that_A": 4.36, "over_the_lowest_form_eV": {"r²SCAN": 0.14}}], "lowest_form_over_the_lowest_state_of_Mg_here_eV": {"r²SCAN": 1.02, "PBEsol": 1.09, "RPBE": 0.89}, "main_hops": [{"hop": 1, "between_forms": ["A", "A"], "atoms_that_move_A": [["Mg", 2.08]], "Mg_at_the_top": {"neighbours_A": {"Cu": [2.42, 2.42, 2.42, 2.42, 2.77, 2.77, 2.77, 2.77]}, "next_atom_beyond_those_A": 3.29, "Voronoi_volume_A3": 15.1, "Bader_charge_e": 1.58}, "top_over_its_two_ends_eV": {"r²SCAN": [0.35, 0.35]}, "top_over_the_lowest_form_eV": {"r²SCAN": 0.35}}, {"hop": 2, "between_forms": ["A", "B"], "atoms_that_move_A": [["Cu", 2.44]], "Cu_at_the_top": {"neighbours_A": {"Cu": [2.33, 2.34, 2.34, 2.34]}, "next_atom_beyond_those_A": 2.7, "Voronoi_volume_A3": 14.4, "Bader_charge_e": 0.04}, "top_over_its_two_ends_eV": {"r²SCAN": [0.77, 0.63]}, "top_over_the_lowest_form_eV": {"r²SCAN": 0.77}}], "lowest_route_in_any_direction": {"hops_in_a_repeat": 7, "repeat_A": 2.53, "highest_hop": 2, "migration_barrier_eV": {"r²SCAN": 0.77, "PBEsol": 0.79, "RPBE": 0.66}}}, {"defect": "Mg as an interstitial, or on a site beside an interstitial Cu atom", "not_calculated": "The learned potential put this defect's forms, and any routes that it found, over 1 eV above another's."}], "at_the_interface": [{"defect": "Mg on a site", "searched": {"PET-MAD": {"starts": 20, "forms": 4}, "r²SCAN": {"forms": 3}}, "forms": [{"form": "A", "Mg": {"height_A": -3.19, "neighbours_A": {"Cu": [2.54, 2.54, 2.57, 2.57, 2.58, 2.58, 2.59, 2.61, 2.61, 2.62, 2.64, 2.64]}, "next_atom_beyond_those_A": 3.41, "Voronoi_volume_A3": 12.3, "from_the_nearest_Cu_site_A": 0.05, "Bader_charge_e": 1.58}, "over_the_lowest_form_eV": {"r²SCAN": 0.0}}, {"form": "B", "Mg": {"height_A": -3.21, "neighbours_A": {"Cu": [2.55, 2.55, 2.55, 2.59, 2.59, 2.59, 2.59, 2.59, 2.6, 2.6, 2.6, 2.6]}, "next_atom_beyond_those_A": 3.56, "Voronoi_volume_A3": 12.2, "from_the_nearest_Cu_site_A": 0.02, "Bader_charge_e": 1.58}, "over_the_lowest_form_eV": {"r²SCAN": 0.03}}], "lowest_form_over_the_lowest_state_of_Mg_here_eV": {"r²SCAN": 0.0, "PBEsol": 0.0, "RPBE": 0.0}}, {"defect": "Mg in place of Cu, with one Cu vacancy", "searched": {"PET-MAD": {"starts": 96, "forms": 63, "paths": 243}, "r²SCAN": {"forms": 13, "paths": 11, "further_tops_looked_at": 9}}, "forms": [{"form": "A", "Mg": {"height_A": -2.86, "neighbours_A": {"Cu": [2.51, 2.51, 2.54, 2.58, 2.59, 2.6, 2.65, 2.7, 2.74, 2.81, 2.85]}, "next_atom_beyond_those_A": 3.16, "Voronoi_volume_A3": 14.1, "from_the_nearest_Cu_site_A": 0.49, "Bader_charge_e": 1.58}, "emptiest_Cu_site_before_it_was_emptied": {"height_A": -1.16, "neighbours_A": {"Cu": [2.4, 2.49, 2.53, 2.53, 2.54, 2.54, 2.54, 2.59, 2.66], "Ti": [2.5]}, "next_atom_beyond_those_A": 3.12, "Voronoi_volume_A3": 12.5}, "nearest_atom_to_that_site_now_A": 1.88, "Mg_to_that_A": 2.2, "over_the_lowest_form_eV": {"r²SCAN": 0.0}}, {"form": "B", "Mg": {"height_A": -2.82, "neighbours_A": {"Cu": [2.55, 2.55, 2.59, 2.59, 2.63, 2.65, 2.68, 2.72, 2.77, 2.8, 2.82, 2.85, 2.96, 2.97]}, "next_atom_beyond_those_A": 3.74, "Voronoi_volume_A3": 13.5, "from_the_nearest_Cu_site_A": 0.43, "Bader_charge_e": 1.6}, "emptiest_Cu_site_before_it_was_emptied": {"height_A": -1.06, "neighbours_A": {"Cu": [2.4, 2.4, 2.4, 2.6, 2.6, 2.6, 2.66, 2.66, 2.66], "Ti": [2.75, 2.75, 2.75]}, "next_atom_beyond_those_A": 3.63, "Voronoi_volume_A3": 12.3}, "nearest_atom_to_that_site_now_A": 1.42, "Mg_to_that_A": 4.09, "host_atoms_well_off_their_sites": 3, "over_the_lowest_form_eV": {"r²SCAN": 0.04}}, {"form": "C", "Mg": {"height_A": -2.82, "neighbours_A": {"Cu": [2.55, 2.56, 2.58, 2.59, 2.64, 2.65, 2.7, 2.7, 2.77, 2.8, 2.82, 2.85, 2.96, 2.96]}, "next_atom_beyond_those_A": 3.74, "Voronoi_volume_A3": 13.5, "from_the_nearest_Cu_site_A": 0.43, "Bader_charge_e": 1.6}, "emptiest_Cu_site_before_it_was_emptied": {"height_A": -1.16, "neighbours_A": {"Cu": [2.4, 2.49, 2.53, 2.53, 2.54, 2.54, 2.54, 2.59, 2.66], "Ti": [2.5]}, "next_atom_beyond_those_A": 3.12, "Voronoi_volume_A3": 12.5}, "nearest_atom_to_that_site_now_A": 1.47, "Mg_to_that_A": 4.12, "host_atoms_well_off_their_sites": 8, "over_the_lowest_form_eV": {"r²SCAN": 0.06}}, {"form": "D", "Mg": {"height_A": -3.13, "neighbours_A": {"Cu": [2.55, 2.56, 2.56, 2.59, 2.6, 2.6, 2.6, 2.61, 2.61, 2.61, 2.66, 2.69]}, "next_atom_beyond_those_A": 3.38, "Voronoi_volume_A3": 12.5, "from_the_nearest_Cu_site_A": 0.29, "Bader_charge_e": 1.59}, "emptiest_Cu_site_before_it_was_emptied": {"height_A": -1.16, "neighbours_A": {"Cu": [2.4, 2.49, 2.53, 2.53, 2.54, 2.54, 2.54, 2.59, 2.66], "Ti": [2.5]}, "next_atom_beyond_those_A": 3.12, "Voronoi_volume_A3": 12.5}, "nearest_atom_to_that_site_now_A": 1.92, "Mg_to_that_A": 3.99, "over_the_lowest_form_eV": {"r²SCAN": 0.19}}, {"form": "E", "Mg": {"height_A": -3.17, "neighbours_A": {"Cu": [2.54, 2.56, 2.56, 2.57, 2.58, 2.59, 2.6, 2.61, 2.61, 2.62, 2.64, 2.67]}, "next_atom_beyond_those_A": 3.38, "Voronoi_volume_A3": 12.3, "from_the_nearest_Cu_site_A": 0.33, "Bader_charge_e": 1.58}, "emptiest_Cu_site_before_it_was_emptied": {"height_A": -1.16, "neighbours_A": {"Cu": [2.4, 2.49, 2.53, 2.53, 2.54, 2.54, 2.54, 2.59, 2.66], "Ti": [2.5]}, "next_atom_beyond_those_A": 3.12, "Voronoi_volume_A3": 12.5}, "nearest_atom_to_that_site_now_A": 1.94, "Mg_to_that_A": 3.9, "over_the_lowest_form_eV": {"r²SCAN": 0.23}}, {"form": "F", "Mg": {"height_A": -3.18, "neighbours_A": {"Cu": [2.53, 2.54, 2.55, 2.56, 2.61, 2.61, 2.64, 2.65, 2.66, 2.71, 2.72]}, "next_atom_beyond_those_A": 3.21, "Voronoi_volume_A3": 13.7, "from_the_nearest_Cu_site_A": 0.13, "Bader_charge_e": 1.58}, "emptiest_Cu_site_before_it_was_emptied": {"height_A": -3.22, "neighbours_A": {"Cu": [2.49, 2.5, 2.51, 2.51, 2.52, 2.53, 2.54, 2.54, 2.54, 2.56, 2.59, 2.6]}, "next_atom_beyond_those_A": 3.46, "Voronoi_volume_A3": 11.5}, "nearest_atom_to_that_site_now_A": 2.33, "Mg_to_that_A": 2.44, "over_the_lowest_form_eV": {"r²SCAN": 0.27}}, {"form": "G", "Mg": {"height_A": -3.2, "neighbours_A": {"Cu": [2.52, 2.54, 2.55, 2.55, 2.57, 2.59, 2.66, 2.69, 2.69, 2.71, 2.72]}, "next_atom_beyond_those_A": 3.32, "Voronoi_volume_A3": 13.8, "from_the_nearest_Cu_site_A": 0.19, "Bader_charge_e": 1.58}, "emptiest_Cu_site_before_it_was_emptied": {"height_A": -3.22, "neighbours_A": {"Cu": [2.49, 2.5, 2.51, 2.51, 2.52, 2.53, 2.54, 2.54, 2.54, 2.56, 2.59, 2.6]}, "next_atom_beyond_those_A": 3.46, "Voronoi_volume_A3": 11.5}, "nearest_atom_to_that_site_now_A": 2.36, "Mg_to_that_A": 2.37, "over_the_lowest_form_eV": {"r²SCAN": 0.31}}], "lowest_form_over_the_lowest_state_of_Mg_here_eV": {"r²SCAN": 0.71, "PBEsol": 0.81, "RPBE": 0.7}, "main_hops": [{"hop": 1, "between_forms": ["F", "G"], "atoms_that_move_A": [["Mg", 2.27]], "Mg_at_the_top": {"height_A": -3.21, "neighbours_A": {"Cu": [2.41, 2.42, 2.43, 2.46, 2.7, 2.77, 2.77, 2.77]}, "next_atom_beyond_those_A": 3.27, "Voronoi_volume_A3": 15.2, "Bader_charge_e": 1.57}, "top_over_its_two_ends_eV": {"r²SCAN": [0.41, 0.36]}, "top_over_the_lowest_form_eV": {"r²SCAN": 0.67}}, {"hop": 2, "between_forms": ["D", "E"], "atoms_that_move_A": [["Cu", 2.66]], "Cu_at_the_top": {"height_A": -1.06, "neighbours_A": {"Cu": [2.31, 2.36, 2.41, 2.6, 2.82], "Ti": [2.57, 2.67]}, "next_atom_beyond_those_A": 3.01, "Voronoi_volume_A3": 14.9, "Bader_charge_e": -0.38}, "top_over_its_two_ends_eV": {"r²SCAN": [0.54, 0.5]}, "top_over_the_lowest_form_eV": {"r²SCAN": 0.73}}, {"hop": 3, "between_forms": ["F", "one that isn't listed"], "atoms_that_move_A": [["Cu", 2.1]], "Cu_at_the_top": {"height_A": -2.2, "neighbours_A": {"Cu": [2.34, 2.38, 2.4, 2.41, 2.64, 2.71, 2.78], "Mg": [2.7]}, "next_atom_beyond_those_A": 3.13, "Voronoi_volume_A3": 14.6, "Bader_charge_e": -0.06}, "top_over_the_lowest_form_eV": {"r²SCAN": 0.74}}, {"hop": 4, "between_forms": ["G", "one that isn't listed"], "atoms_that_move_A": [["Cu", 2.55]], "Cu_at_the_top": {"height_A": -2.17, "neighbours_A": {"Cu": [2.35, 2.37, 2.37, 2.42, 2.65, 2.66, 2.7], "Mg": [2.73]}, "next_atom_beyond_those_A": 3.1, "Voronoi_volume_A3": 14.2, "Bader_charge_e": -0.08}, "top_over_the_lowest_form_eV": {"r²SCAN": 0.75}}, {"hop": 5, "between_forms": ["one that isn't listed", "E"], "atoms_that_move_A": [["Cu", 2.68]], "Cu_at_the_top": {"height_A": -2.15, "neighbours_A": {"Cu": [2.36, 2.36, 2.38, 2.41, 2.6, 2.65, 2.68], "Mg": [2.76]}, "next_atom_beyond_those_A": 3.16, "Voronoi_volume_A3": 14.2, "Bader_charge_e": -0.08}, "top_over_the_lowest_form_eV": {"r²SCAN": 0.75}}], "lowest_route_along_[-101]": {"highest_hop": 5, "migration_barrier_eV": {"r²SCAN": 0.75, "PBEsol": 0.75, "RPBE": 0.6}}, "lowest_route_along_[1-21]": {"highest_hop": 5, "migration_barrier_eV": {"r²SCAN": 0.75, "PBEsol": 0.75, "RPBE": 0.6}}}, {"defect": "Mg as an interstitial, or on a site beside an interstitial Cu atom", "no_result": "No form of it was relaxed at the interface in an otherwise unchanged host."}], "result": {"in the perfect crystal": {"carried_in_r²SCAN_by": "Mg in place of Cu, with one Cu vacancy", "activation_energy_eV": {"r²SCAN": 1.79, "PBEsol": 1.88, "RPBE": 1.55}}, "along [-101]": {"carried_in_r²SCAN_by": "Mg in place of Cu, with one Cu vacancy", "activation_energy_eV": {"r²SCAN": 1.47, "PBEsol": 1.56, "RPBE": 1.3}}, "along [1-21]": {"carried_in_r²SCAN_by": "Mg in place of Cu, with one Cu vacancy", "activation_energy_eV": {"r²SCAN": 1.47, "PBEsol": 1.56, "RPBE": 1.3}}, "segregation_energy_eV_negative_if_bound": {"r²SCAN": -0.01, "PBEsol": -0.02, "RPBE": -0.06}, "easiest_top_over_the_lowest_state_in_the_perfect_crystal_eV": {"r²SCAN": 1.46, "PBEsol": 1.54, "RPBE": 1.24}, "easiest_direction_less_the_perfect_crystal_eV": {"r²SCAN": -0.32, "PBEsol": -0.32, "RPBE": -0.25}, "agreement": "The methods agree on the sign. In r²SCAN, PBEsol and RPBE the activation energy is lower along the interface. They span 0.07 eV, or 22% of the largest.", "with_the_segregation_energy_counted": {"about": "That difference plus the segregation energy is the change in the activation energy of the flux of Mg, while it's dilute and in equilibrium with the perfect crystal. A strongly bound one soon fills its sites, and then gains less.", "easiest_direction_less_the_perfect_crystal_eV": {"r²SCAN": -0.33, "PBEsol": -0.34, "RPBE": -0.31}, "agreement": "The methods agree on the sign. In r²SCAN, PBEsol and RPBE that flux has a lower activation energy along the interface. They span 0.03 eV, or 9% of the largest."}, "log10_rates": {"about": "The common logarithm of (kT/h) exp(−E/kT), per second, with that activation energy as E. The prefactor is assumed, and entropies and correlation are left out, so it may be off by a few powers of ten.", "at_100_C": {"easiest direction": {"r²SCAN": -7.0, "PBEsol": -8.2, "RPBE": -4.7, "spread": 3.5}, "perfect crystal": {"r²SCAN": -11.3, "PBEsol": -12.5, "RPBE": -8.0, "spread": 4.5}}, "at_400_C": {"easiest direction": {"r²SCAN": 2.1, "PBEsol": 1.5, "RPBE": 3.4, "spread": 1.9}, "perfect crystal": {"r²SCAN": -0.3, "PBEsol": -0.9, "RPBE": 1.5, "spread": 2.4}}}}, "structures": {"of": "Mg in place of Cu, with one Cu vacancy, at the interface, relaxed in r²SCAN", "cell_A": [[7.5849, 4.3791, 0.0], [-7.5849, 4.3791, 0.0], [0.0, 0.0, 24.2582]], "interface_at_z_A": 12.13, "symbols": "N N N Ti Ti Ti N N N Ti Ti Ti N N N Ti Ti Ti Cu Cu Cu Cu Cu Cu Cu Cu Cu Cu Cu Cu Ti Ti Ti N N N Ti Ti Ti N N N Ti Ti Ti Ti Ti Ti N N N Ti Ti Ti N N N Ti Ti Ti Ti Ti Ti N N N Ti Ti Ti N N N Ti Ti Ti Cu Cu Cu Cu Cu Cu Cu Cu Cu Cu Cu Cu Cu Cu Cu Cu Cu Cu Cu Cu Cu Cu Cu Cu Cu Cu Cu Cu Cu Cu Cu Cu Cu Cu Cu Cu Cu Cu Cu Cu Cu Cu Cu Cu Cu Cu Cu Cu Cu Cu Cu Cu Cu Cu Cu Cu Cu Cu Cu Cu Cu Cu Cu Cu Cu Cu Cu Cu Cu Cu Mg", "lowest_form_A": [[-1.7, 2.94, 19.38], [0.83, 1.48, 19.42], [3.36, 0.02, 19.42], [2.54, 1.51, 20.56], [-2.52, 4.37, 20.56], [-0.04, 2.94, 20.56], [-4.22, 7.32, 19.38], [-1.7, 5.86, 19.42], [0.83, 4.4, 19.42], [0.01, 5.89, 20.56], [-5.05, 8.75, 20.56], [-2.57, 7.32, 20.56], [0.83, 7.32, 19.38], [3.36, 5.86, 19.42], [5.89, 4.4, 19.42], [5.06, 5.89, 20.56], [0.01, 8.75, 20.56], [2.49, 7.32, 20.56], [0.97, 2.94, 22.84], [2.03, 0.63, 22.84], [4.56, 0.86, 22.84], [-1.7, 2.94, 22.77], [-1.56, 7.32, 22.84], [-0.5, 5.01, 22.84], [2.03, 5.24, 22.84], [-4.22, 7.32, 22.77], [3.5, 7.32, 22.84], [4.56, 5.01, 22.84], [7.08, 5.24, 22.84], [0.83, 7.32, 22.77], [2.51, 1.53, 13.29], [-2.54, 4.38, 13.26], [-0.04, 2.98, 13.31], [-0.86, 1.49, 14.4], [1.65, 0.05, 14.4], [1.66, 2.96, 14.46], [3.36, 0.04, 15.64], [-1.7, 2.96, 15.65], [0.82, 1.49, 15.63], [-0.01, 0.03, 16.91], [-0.01, 2.95, 16.92], [2.51, 1.49, 16.91], [1.67, 2.94, 18.18], [-0.85, 1.48, 18.18], [1.68, 0.03, 18.18], [-0.01, 5.92, 13.25], [-5.06, 8.76, 13.27], [-2.55, 7.35, 13.27], [-3.38, 5.87, 14.41], [-0.86, 4.44, 14.43], [-0.85, 7.36, 14.4], [0.83, 4.42, 15.65], [-4.22, 7.33, 15.66], [-1.7, 5.87, 15.64], [-2.54, 4.41, 16.91], [-2.54, 7.33, 16.91], [-0.01, 5.88, 16.91], [-0.86, 7.32, 18.18], [-3.38, 5.86, 18.19], [-0.85, 4.41, 18.19], [5.03, 5.9, 13.28], [-0.02, 8.81, 13.1], [2.49, 7.34, 13.26], [1.67, 5.87, 14.41], [4.2, 4.42, 14.43], [4.18, 7.34, 14.44], [5.89, 4.42, 15.62], [0.82, 7.34, 15.62], [3.35, 5.88, 15.64], [2.52, 4.41, 16.92], [2.51, 7.33, 16.91], [5.04, 5.87, 16.91], [4.2, 7.32, 18.18], [1.68, 5.86, 18.18], [4.21, 4.41, 18.18], [2.14, 2.13, 0.66], [3.39, -0.03, 0.66], [0.83, -0.04, 0.66], [-0.39, 2.18, 0.66], [3.42, 1.37, 2.73], [2.14, 3.56, 2.73], [-0.38, 3.56, 2.72], [0.89, 1.37, 2.73], [-0.35, 0.59, 4.8], [-1.61, 2.78, 4.78], [0.91, 2.78, 4.8], [2.17, 0.6, 4.81], [0.94, -0.18, 6.89], [-0.33, 2.0, 6.88], [2.19, 2.01, 6.89], [3.47, -0.18, 6.86], [-0.29, 3.43, 8.92], [3.5, 1.24, 8.92], [2.25, 3.46, 8.96], [1.23, 2.75, 11.18], [2.5, 0.33, 11.11], [-1.34, 2.54, 11.06], [-0.38, 6.51, 0.65], [0.86, 4.34, 0.66], [-1.69, 4.33, 0.66], [-2.92, 6.56, 0.66], [0.89, 5.76, 2.72], [-0.38, 7.94, 2.73], [-2.91, 7.95, 2.73], [-1.64, 5.75, 2.71], [-2.88, 4.97, 4.78], [-4.15, 7.16, 4.79], [-1.62, 7.16, 4.78], [-0.35, 4.97, 4.77], [-1.58, 4.2, 6.83], [-2.86, 6.38, 6.84], [-0.32, 6.38, 6.82], [0.94, 4.19, 6.86], [-2.82, 7.78, 8.93], [-1.53, 5.61, 8.87], [0.96, 5.64, 8.91], [-0.33, 7.74, 8.9], [-1.37, 7.0, 11.02], [-0.2, 4.75, 11.02], [-2.69, 4.94, 10.88], [-3.98, 7.06, 11.06], [4.68, 6.51, 0.65], [5.92, 4.34, 0.66], [3.36, 4.33, 0.66], [2.14, 6.56, 0.66], [5.95, 5.75, 2.73], [4.68, 7.94, 2.72], [2.15, 7.95, 2.73], [3.42, 5.75, 2.72], [2.18, 4.97, 4.78], [0.92, 7.17, 4.79], [3.44, 7.17, 4.78], [4.7, 4.97, 4.79], [3.47, 4.19, 6.86], [2.21, 6.38, 6.85], [4.73, 6.39, 6.83], [6.0, 4.19, 6.86], [2.28, 7.75, 8.95], [3.52, 5.61, 8.9], [5.95, 5.6, 8.91], [4.8, 7.81, 8.91], [3.8, 7.0, 11.04], [4.93, 4.73, 11.04], [2.3, 5.05, 10.93], [1.03, 7.14, 11.03], [0.88, 1.16, 9.27]], "top_of_the_easiest_route_A": [[-1.7, 2.94, 19.38], [0.83, 1.48, 19.42], [3.36, 0.02, 19.42], [2.54, 1.51, 20.56], [-2.52, 4.37, 20.56], [-0.04, 2.94, 20.56], [-4.22, 7.32, 19.38], [-1.7, 5.86, 19.42], [0.83, 4.4, 19.42], [0.01, 5.89, 20.56], [-5.05, 8.75, 20.56], [-2.57, 7.32, 20.56], [0.83, 7.32, 19.38], [3.36, 5.86, 19.42], [5.89, 4.4, 19.42], [5.06, 5.89, 20.56], [0.01, 8.75, 20.56], [2.49, 7.32, 20.56], [0.97, 2.94, 22.84], [2.03, 0.63, 22.84], [4.56, 0.86, 22.84], [-1.7, 2.94, 22.77], [-1.56, 7.32, 22.84], [-0.5, 5.01, 22.84], [2.03, 5.24, 22.84], [-4.22, 7.32, 22.77], [3.5, 7.32, 22.84], [4.56, 5.01, 22.84], [7.08, 5.24, 22.84], [0.83, 7.32, 22.77], [2.5, 1.52, 13.29], [-2.55, 4.42, 13.09], [-0.03, 2.98, 13.27], [-0.85, 1.5, 14.42], [1.67, 0.05, 14.44], [1.66, 2.97, 14.43], [3.37, 0.04, 15.63], [-1.7, 2.97, 15.63], [0.83, 1.5, 15.65], [-0.01, 0.03, 16.92], [-0.02, 2.95, 16.91], [2.52, 1.49, 16.92], [1.67, 2.94, 18.19], [-0.85, 1.48, 18.19], [1.68, 0.03, 18.18], [-0.01, 5.89, 13.27], [-5.03, 8.77, 13.25], [-2.56, 7.35, 13.29], [-3.38, 5.87, 14.4], [-0.88, 4.43, 14.4], [-0.86, 7.34, 14.43], [0.84, 4.42, 15.64], [-4.23, 7.34, 15.66], [-1.7, 5.87, 15.62], [-2.54, 4.41, 16.91], [-2.54, 7.33, 16.92], [-0.02, 5.87, 16.91], [-0.86, 7.32, 18.19], [-3.38, 5.86, 18.18], [-0.85, 4.41, 18.18], [5.04, 5.88, 13.31], [0.01, 8.78, 13.26], [2.49, 7.35, 13.29], [1.68, 5.86, 14.42], [4.21, 4.42, 14.45], [4.2, 7.36, 14.41], [5.89, 4.41, 15.65], [0.83, 7.33, 15.65], [3.36, 5.87, 15.65], [2.52, 4.41, 16.92], [2.52, 7.33, 16.92], [5.05, 5.87, 16.92], [4.2, 7.32, 18.18], [1.68, 5.86, 18.19], [4.2, 4.41, 18.19], [2.14, 2.14, 0.65], [3.38, -0.03, 0.66], [0.83, -0.04, 0.65], [-0.4, 2.18, 0.66], [3.4, 1.39, 2.72], [2.13, 3.57, 2.71], [-0.4, 3.57, 2.72], [0.88, 1.38, 2.7], [-0.36, 0.59, 4.76], [-1.64, 2.79, 4.79], [0.89, 2.79, 4.77], [2.16, 0.61, 4.78], [0.94, -0.2, 6.83], [-0.36, 1.98, 6.82], [2.16, 2.03, 6.83], [3.46, -0.16, 6.87], [0.99, 1.16, 8.9], [3.44, 1.28, 8.88], [2.22, 3.41, 8.91], [1.12, 2.44, 11.06], [2.41, 0.25, 11.06], [-0.32, 0.44, 10.86], [-1.55, 2.45, 11.18], [-0.39, 6.51, 0.64], [0.85, 4.35, 0.66], [-1.7, 4.34, 0.65], [-2.93, 6.57, 0.66], [0.88, 5.76, 2.71], [-0.39, 7.94, 2.71], [-2.92, 7.96, 2.72], [-1.66, 5.76, 2.71], [-2.91, 5.0, 4.77], [-4.17, 7.19, 4.78], [-1.64, 7.18, 4.77], [-0.37, 4.98, 4.76], [-1.64, 4.23, 6.81], [-2.89, 6.41, 6.83], [-0.35, 6.39, 6.81], [0.92, 4.21, 6.82], [-2.86, 7.78, 8.92], [-1.6, 5.69, 8.88], [0.91, 5.66, 8.87], [-0.3, 7.8, 8.88], [-1.48, 6.93, 11.02], [-0.57, 4.7, 11.08], [-2.9, 3.98, 9.98], [-4.01, 6.87, 11.07], [4.67, 6.52, 0.65], [5.91, 4.35, 0.66], [3.36, 4.34, 0.66], [2.13, 6.57, 0.66], [5.94, 5.76, 2.72], [4.66, 7.94, 2.73], [2.14, 7.95, 2.72], [3.41, 5.76, 2.72], [2.16, 4.99, 4.77], [0.9, 7.17, 4.77], [3.43, 7.18, 4.81], [4.69, 5.0, 4.8], [3.45, 4.22, 6.85], [2.2, 6.4, 6.85], [4.72, 6.44, 6.92], [5.97, 4.21, 6.84], [2.31, 7.77, 8.94], [3.45, 5.58, 8.95], [5.9, 5.55, 8.93], [3.49, 6.68, 11.13], [4.72, 4.62, 11.07], [1.92, 4.78, 10.91], [0.95, 7.03, 11.05], [-0.41, 3.38, 8.96]]}, "run_times": ["search for forms and paths on the learned potential PET-MAD, 20 runs (107 to 148 atoms): 2 to 4,138 s each on 8 vCPUs (AMD EPYC, Intel Xeon).", "search for forms and paths on the learned potential PET-MAD, 3 runs (146 to 148 atoms): 2 to 2,262 s each on 16 vCPUs (AMD EPYC, Intel Xeon).", "force constants on the learned potential PET-MAD, from which DFT's optimiser starts, 19 runs (146 to 148 atoms): 59 to 261 s each on 8 vCPUs (AMD EPYC, Intel Xeon).", "r²SCAN relaxations of forms, paths and saddles in the DFT code, 25 runs (146 to 148 atoms): 10 to 98 s each on one H100.", "r²SCAN single point, with a search for lower electronic states, in the DFT code, 2 runs (147 atoms): 1,487 to 1,489 s each on 16 vCPUs (AMD EPYC 9755).", "PBEsol stresses of the perfect crystal, for its lattice, in the DFT code (1 atoms): 4 s on 16 vCPUs (AMD EPYC).", "PBEsol single point, with a search for lower electronic states, in the DFT code, 10 runs (107 to 147 atoms): 23 to 44 s each on one H100.", "RPBE stresses of the perfect crystal, for its lattice, in the DFT code (1 atoms): 5 s on 16 vCPUs (AMD EPYC).", "RPBE single point, with a search for lower electronic states, in the DFT code, 10 runs (107 to 147 atoms): 25 to 39 s each on one H100.", "r²SCAN single point, with a search for lower electronic states, in the DFT code, 18 runs (107 to 146 atoms): 39 to 63 s each on one H100.", "r²SCAN single point, with a search for lower electronic states, in the DFT code (147 atoms): 46 s on one H200.", "PBEsol single point, with a search for lower electronic states, in the DFT code (147 atoms): 26 s on one H200.", "RPBE single point, with a search for lower electronic states, in the DFT code (147 atoms): 28 s on one H200.", "r²SCAN relaxations of forms, paths and saddles in the DFT code, 5 runs (107 to 108 atoms): 171 to 341 s each on 8 vCPUs (AMD EPYC, AMD EPYC 9755)."]}